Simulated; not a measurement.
{"material": "Pna2₁ CdP₂(100) on P2₁2₁2₁ GeF₂(100)", "family": "junctions of semiconductors and insulators", "design": {"substrate": "GeF2", "film": "CdP2", "fit": 1}, "method": "One abrupt interface between two stoichiometric slabs in vacuum, at 0 K, with the film strained to the substrate. Indices are on the axes of each space group's standard setting. Each crystal was relaxed beforehand in r²SCAN+rVV10 in VASP. The learned potential PET-MAD ranked its faces and endings, and with D3 chose the arrangement, and but for magnetic metals and some other magnets set the film's thinning and inner displacements and each slab's far face, which DFT holds as they are. r²SCAN+rVV10 in our DFT code (PAW, 480 eV, dipole correction) relaxed up to 6 Å on each side of the interface, and the same atoms of each slab alone, for up to three pairs of endings. The values are those of the pair with the highest work of separation less the cost of its two cuts, which is the potential's less what the bare slabs gain in DFT. Band edges are those of the unstrained bulk crystals in HSE06, plus any spin–orbit shift from r²SCAN in VASP, lined up by the atoms' potentials in each slab's middle, and followed to the interface along any field there.", "check_against_measurements": {"summary": "The valence offsets were compared with published measurements on 103 pairs, whatever face was measured, and the conduction offsets on 40, many of them derived from measured gaps. They were 0.91 and 0.93 eV off (root mean square). Half of the valence offsets were within 0.38 eV, but 19 missed by over 1 eV, and the worst by 3.9 eV. Sorted afterwards, those with a face that is said to be made neutral by a partly filled plane, or with a warning of a field, did no better than predicting no change, and those with a gap of over 6 eV were about 1.2 eV off. The work and the dipole are unchecked. About a fifth of the library was added after this comparison: most of its magnets, ordered alloys and semimetals, every crystal of over 24 atoms, and those with Pr, Nd or a noble gas.", "properties": {"valence offset": {"bar": "missed, with a mean error in a change of 0.92 eV, against a bar of 0.35 and 1.76 for predicting no change", "least_change_taken_as_resolved": "0.95 eV"}, "conduction offset": {"bar": "missed, with a mean error in a change of 0.70 eV, against a bar of 0.35 and 1.42 for predicting no change", "least_change_taken_as_resolved": "0.95 eV"}}}, "warnings": ["Nothing tests how far the two crystals would react in time, or whether this interface could be grown. Other faces, endings or oxygen contents can give very different values."], "caution": "Some of these results are doubtful; see the notes after them.", "substrate": {"formula": "GeF2", "space_group": "P2_12_12_1", "lattice_lengths_A": [4.41, 5.09, 7.952], "face": "(100)", "cells_in_the_ending": 1, "outer_planes_before_relaxing": "Ge, F₂ at 0.9 Å, F₂ at 1.4 Å, Ge₂ at 2.2 Å", "on_the_relaxed_bare_face": "each element's outermost atom lies at a depth of 0.0 Å for Ge and 0.6 Å for F", "hse06_gap_eV": 5.14, "r2scan_rvv10_gap_without_spin_orbit_coupling_eV": 4.42, "spin_orbit_coupling_included": true, "bare_ionisation_energy_eV": 7.0, "bare_electron_affinity_eV": 1.86}, "film": {"formula": "CdP2", "space_group": "Pna2_1", "lattice_lengths_A": [9.919, 5.402, 5.17], "face": "(100)", "cells_in_the_ending": 1, "outer_planes_before_relaxing": "Cd, P at 0.3 Å, P₂ at 1.5 Å, P at 2.7 Å", "on_the_relaxed_bare_face": "each element's outermost atom lies at a depth of 0.0 Å for P and 0.2 Å for Cd", "note": "The lattice lengths are the unstrained crystal's, and the bare levels the strained film's.", "hse06_gap_eV": 2.12, "r2scan_rvv10_gap_without_spin_orbit_coupling_eV": 1.6, "spin_orbit_coupling_included": true, "bare_ionisation_energy_eV": 5.0, "bare_electron_affinity_eV": 2.88}, "fit": "3 cells of CdP₂(100) on 2 of GeF₂(100), with [001] along [010], in 81.0 Å² and 180 atoms; the film is strained by −1.5% and −1.9% in the plane and +1.8% along its normal", "values": {"valence_offset_eV": 1.65, "conduction_offset_eV": -1.38, "work_of_separation_J_per_m2": 0.49, "shortest_distance_across_A": 2.26, "interface_dipole_eV": -0.36, "alignment": "straddling (type I), with the lower conduction edge in CdP₂ and the higher valence edge in CdP₂"}, "standard_errors": {}, "definitions": {"valence_offset_eV": "The film's valence edge less the substrate's.", "conduction_offset_eV": "The film's conduction edge less the substrate's.", "work_of_separation_J_per_m2": "The energy to part the interface into two relaxed slabs, with the film still strained.", "shortest_distance_across_A": "The shortest distance between an atom of the substrate and one of the film.", "interface_dipole_eV": "How far joining raises the film's levels against the substrate's, from where a common vacuum level puts them."}, "search": ["the learned potential PET-MAD, with D3's dispersion, relaxed 32 placings, and has a work of separation of 0.50 J/m² for this one", "GeF₂ ends, before relaxing and in one cell of its face, in Ge, F₂ at 0.9 Å, F₂ at 1.4 Å, Ge₂ at 2.2 Å", "CdP₂ ends, before relaxing and in one cell of its face, in Cd, P at 0.3 Å, P₂ at 1.5 Å, P at 2.7 Å"], "other_endings": [], "bonding": "shortest distance across 2.26 Å (Cd–F, the film's atom first); contacts within 1.17 times their covalent radii and 0.7 Å of both atoms' shortest: Cd–F 2.5 per nm² at 2.26–2.31 Å, P–Ge 2.5 per nm² at 2.50–2.54 Å, Cd–Ge 1.2 per nm² at 3.01 Å", "structure": {"cell_A": [[5.09, 0.0, 0.0], [0.0, 15.904, 0.0], [0.0, 0.0, 53.76]], "symbols": "Ge F F F F Ge Ge F F F F Ge Ge F F F F Ge Ge F F F F Ge Ge F F F F Ge Ge F F F F Ge Ge F F F F Ge Ge F F F F Ge Ge F F F F Ge Ge F F F F Ge Ge F F F F Ge Ge F F F F Ge Ge F F F F Ge Ge F F F F Ge Ge F F F F Ge Ge F F F F Ge Ge F F F F Ge Ge F F F F Ge Cd P P P P Cd Cd P P P P Cd Cd P P P P Cd Cd P P P P Cd Cd P P P P Cd Cd P P P P Cd Cd P P P P Cd Cd P P P P Cd Cd P P P P Cd Cd P P P P Cd Cd P P P P Cd Cd P P P P Cd", "substrate_atoms": 108, "positions_from_the_learned_potential_A": [[2.65, 5.12, 6.91], [1.27, 6.23, 7.54], [4.54, 0.21, 7.93], [2.06, 3.74, 7.92], [3.81, 5.65, 8.36], [0.03, 2.85, 9.12], [0.02, 6.98, 9.1], [1.28, 1.58, 9.8], [3.04, 7.57, 10.25], [0.54, 4.05, 10.41], [3.83, 2.12, 10.57], [2.56, 4.95, 11.55], [2.55, 0.97, 11.38], [1.35, 6.19, 12.26], [4.64, 0.23, 12.52], [2.07, 3.72, 12.86], [3.9, 5.69, 12.99], [0.04, 2.98, 13.76], [5.05, 6.95, 13.8], [1.2, 1.71, 14.57], [3.02, 7.7, 14.7], [0.47, 4.23, 15.06], [3.74, 2.27, 15.19], [2.51, 4.98, 15.96], [2.58, 1.0, 16.01], [1.35, 6.24, 16.78], [4.62, 0.25, 16.91], [2.07, 3.72, 17.27], [3.9, 5.69, 17.4], [0.04, 2.98, 18.17], [5.05, 6.95, 18.21], [1.2, 1.71, 18.98], [3.02, 7.7, 19.12], [0.47, 4.23, 19.47], [3.74, 2.27, 19.6], [2.51, 4.98, 20.37], [2.58, 1.0, 20.42], [1.35, 6.24, 21.19], [4.61, 0.19, 21.48], [2.18, 3.76, 21.7], [3.9, 5.77, 21.89], [0.02, 2.91, 22.55], [0.06, 6.94, 22.66], [1.16, 1.57, 23.3], [3.14, 7.73, 23.83], [0.5, 4.03, 24.02], [3.7, 2.11, 23.68], [2.19, 4.64, 25.12], [2.48, 1.22, 24.86], [1.34, 6.19, 25.43], [4.69, 1.74, 26.15], [1.36, 3.92, 26.63], [3.49, 5.58, 27.13], [4.87, 6.69, 27.64], [2.65, 13.07, 6.91], [1.27, 14.18, 7.54], [4.54, 8.17, 7.93], [2.06, 11.69, 7.92], [3.81, 13.6, 8.36], [0.03, 10.8, 9.12], [0.02, 14.93, 9.1], [1.28, 9.54, 9.8], [3.04, 15.52, 10.25], [0.54, 12.0, 10.41], [3.83, 10.07, 10.57], [2.56, 12.9, 11.55], [2.55, 8.92, 11.38], [1.35, 14.14, 12.26], [4.64, 8.18, 12.52], [2.07, 11.68, 12.86], [3.9, 13.64, 12.99], [0.04, 10.93, 13.76], [5.05, 14.9, 13.8], [1.2, 9.66, 14.57], [3.02, 15.65, 14.7], [0.47, 12.18, 15.06], [3.74, 10.22, 15.19], [2.51, 12.93, 15.96], [2.58, 8.95, 16.01], [1.35, 14.19, 16.78], [4.62, 8.2, 16.91], [2.07, 11.68, 17.27], [3.9, 13.64, 17.4], [0.04, 10.93, 18.17], [5.05, 14.9, 18.21], [1.2, 9.66, 18.98], [3.02, 15.65, 19.12], [0.47, 12.18, 19.47], [3.74, 10.22, 19.6], [2.51, 12.93, 20.37], [2.58, 8.95, 20.42], [1.35, 14.19, 21.19], [4.68, 8.28, 21.47], [2.06, 11.71, 21.65], [3.91, 13.62, 21.95], [5.07, 10.88, 23.25], [0.05, 14.8, 22.67], [1.26, 9.66, 23.78], [2.96, 15.56, 24.11], [0.67, 12.11, 24.58], [3.87, 10.13, 24.69], [2.13, 12.59, 25.95], [2.63, 8.7, 25.25], [0.99, 13.71, 26.79], [4.55, 7.9, 26.29], [1.56, 11.08, 26.95], [3.28, 15.86, 27.32], [4.79, 0.93, 27.75], [4.45, 1.72, 46.6], [1.09, 15.78, 46.85], [5.07, 14.48, 45.53], [2.39, 0.91, 45.4], [3.48, 15.32, 44.27], [1.71, 13.51, 43.89], [4.24, 0.22, 42.01], [0.93, 2.07, 41.65], [4.99, 14.17, 40.5], [2.45, 1.12, 40.4], [3.47, 13.23, 39.24], [1.7, 15.08, 38.88], [4.24, 1.84, 36.96], [0.93, 15.89, 36.6], [5.0, 14.38, 35.44], [2.45, 0.93, 35.35], [3.47, 15.33, 34.2], [1.7, 13.47, 33.83], [4.27, 0.26, 31.95], [0.96, 2.1, 31.55], [4.93, 14.18, 30.44], [2.49, 1.13, 30.35], [3.55, 13.12, 29.1], [1.71, 14.97, 28.88], [4.45, 12.32, 46.6], [1.09, 10.48, 46.85], [5.07, 9.18, 45.53], [2.39, 11.51, 45.4], [3.48, 10.02, 44.27], [1.71, 8.2, 43.89], [4.24, 10.82, 42.01], [0.93, 12.67, 41.65], [4.99, 8.87, 40.5], [2.45, 11.73, 40.4], [3.47, 7.93, 39.24], [1.7, 9.78, 38.88], [4.24, 12.44, 36.96], [0.93, 10.59, 36.6], [5.0, 9.08, 35.44], [2.45, 11.53, 35.35], [3.47, 10.03, 34.2], [1.7, 8.17, 33.83], [4.25, 10.87, 31.98], [0.89, 12.7, 31.61], [4.96, 8.92, 30.41], [2.49, 11.81, 30.41], [3.41, 8.0, 29.15], [1.66, 9.98, 28.92], [4.45, 7.02, 46.6], [1.09, 5.18, 46.85], [5.07, 3.87, 45.53], [2.39, 6.21, 45.4], [3.48, 4.72, 44.27], [1.71, 2.9, 43.89], [4.24, 5.52, 42.01], [0.93, 7.37, 41.65], [4.99, 3.57, 40.5], [2.45, 6.43, 40.4], [3.47, 2.63, 39.24], [1.7, 4.48, 38.88], [4.24, 7.14, 36.96], [0.93, 5.28, 36.6], [5.0, 3.78, 35.44], [2.45, 6.23, 35.35], [3.47, 4.72, 34.2], [1.7, 2.87, 33.83], [4.25, 5.52, 31.93], [0.9, 7.4, 31.55], [5.03, 3.58, 30.36], [2.47, 6.46, 30.34], [3.5, 2.59, 29.12], [1.73, 4.57, 28.76]], "relaxed_positions_A": [[2.65, 5.12, 6.91], [1.27, 6.23, 7.54], [4.54, 0.21, 7.93], [2.06, 3.74, 7.92], [3.81, 5.65, 8.36], [0.03, 2.85, 9.12], [0.02, 6.98, 9.1], [1.28, 1.58, 9.8], [3.04, 7.57, 10.25], [0.54, 4.05, 10.41], [3.83, 2.12, 10.57], [2.56, 4.95, 11.55], [2.55, 0.97, 11.38], [1.35, 6.19, 12.26], [4.64, 0.23, 12.52], [2.07, 3.72, 12.86], [3.9, 5.69, 12.99], [0.04, 2.98, 13.76], [5.05, 6.95, 13.8], [1.2, 1.71, 14.57], [3.02, 7.7, 14.7], [0.47, 4.23, 15.06], [3.74, 2.27, 15.19], [2.51, 4.98, 15.96], [2.58, 1.0, 16.01], [1.35, 6.24, 16.78], [4.62, 0.25, 16.91], [2.07, 3.72, 17.27], [3.9, 5.69, 17.4], [0.04, 2.98, 18.17], [5.05, 6.95, 18.21], [1.2, 1.71, 18.98], [3.02, 7.7, 19.12], [0.47, 4.23, 19.47], [3.74, 2.27, 19.6], [2.51, 4.98, 20.37], [2.58, 1.0, 20.42], [1.35, 6.24, 21.19], [4.57, 0.17, 21.39], [2.15, 3.74, 21.68], [3.89, 5.72, 21.83], [0.04, 2.92, 22.4], [-0.03, 6.97, 22.6], [1.1, 1.59, 23.21], [3.08, 7.77, 23.56], [0.44, 4.08, 23.87], [3.63, 2.15, 23.46], [2.17, 4.55, 24.95], [2.56, 1.25, 24.75], [1.46, 6.18, 25.18], [4.65, 1.62, 25.77], [1.21, 3.93, 26.42], [3.49, 5.42, 26.88], [4.86, 6.59, 27.31], [2.65, 13.07, 6.91], [1.27, 14.18, 7.54], [4.54, 8.17, 7.93], [2.06, 11.69, 7.92], [3.81, 13.6, 8.36], [0.03, 10.8, 9.12], [0.02, 14.93, 9.1], [1.28, 9.54, 9.8], [3.04, 15.52, 10.25], [0.54, 12.0, 10.41], [3.83, 10.07, 10.57], [2.56, 12.9, 11.55], [2.55, 8.92, 11.38], [1.35, 14.14, 12.26], [4.64, 8.18, 12.52], [2.07, 11.68, 12.86], [3.9, 13.64, 12.99], [0.04, 10.93, 13.76], [5.05, 14.9, 13.8], [1.2, 9.66, 14.57], [3.02, 15.65, 14.7], [0.47, 12.18, 15.06], [3.74, 10.22, 15.19], [2.51, 12.93, 15.96], [2.58, 8.95, 16.01], [1.35, 14.19, 16.78], [4.62, 8.2, 16.91], [2.07, 11.68, 17.27], [3.9, 13.64, 17.4], [0.04, 10.93, 18.17], [5.05, 14.9, 18.21], [1.2, 9.66, 18.98], [3.02, 15.65, 19.12], [0.47, 12.18, 19.47], [3.74, 10.22, 19.6], [2.51, 12.93, 20.37], [2.58, 8.95, 20.42], [1.35, 14.19, 21.19], [4.65, 8.24, 21.31], [2.04, 11.7, 21.64], [3.88, 13.59, 21.95], [5.05, 10.87, 23.04], [-0.0, 14.83, 22.66], [1.26, 9.68, 23.58], [3.01, 15.6, 23.94], [0.62, 12.11, 24.33], [3.88, 10.07, 24.53], [2.16, 12.54, 25.67], [2.62, 8.68, 25.07], [1.04, 13.72, 26.47], [4.43, 7.74, 25.9], [1.54, 11.07, 26.67], [3.37, 15.72, 27.0], [4.86, 0.82, 27.39], [4.5, 1.67, 46.33], [1.14, 15.73, 46.58], [5.11, 14.43, 45.26], [2.44, 0.86, 45.13], [3.52, 15.27, 44.0], [1.75, 13.45, 43.62], [4.29, 0.17, 41.74], [0.97, 2.02, 41.38], [5.04, 14.12, 40.23], [2.5, 1.07, 40.13], [3.52, 13.18, 38.97], [1.74, 15.03, 38.61], [4.29, 1.79, 36.69], [0.97, 15.84, 36.33], [5.05, 14.33, 35.17], [2.5, 0.88, 35.08], [3.52, 15.28, 33.93], [1.74, 13.42, 33.56], [4.32, 0.16, 31.65], [1.0, 2.02, 31.27], [4.96, 14.1, 30.11], [2.52, 1.02, 30.06], [3.6, 12.99, 28.77], [1.79, 14.84, 28.58], [4.5, 12.27, 46.33], [1.14, 10.43, 46.58], [5.11, 9.12, 45.26], [2.44, 11.46, 45.13], [3.52, 9.97, 44.0], [1.75, 8.15, 43.62], [4.29, 10.77, 41.74], [0.97, 12.62, 41.38], [5.04, 8.82, 40.23], [2.5, 11.68, 40.13], [3.52, 7.88, 38.97], [1.74, 9.73, 38.61], [4.29, 12.39, 36.69], [0.97, 10.53, 36.33], [5.05, 9.03, 35.17], [2.5, 11.48, 35.08], [3.52, 9.98, 33.93], [1.74, 8.12, 33.56], [4.29, 10.83, 31.69], [0.94, 12.65, 31.32], [4.96, 8.85, 30.13], [2.51, 11.72, 30.12], [3.43, 7.92, 28.87], [1.68, 9.88, 28.64], [4.5, 6.97, 46.33], [1.14, 5.13, 46.58], [5.11, 3.82, 45.26], [2.44, 6.16, 45.13], [3.52, 4.67, 44.0], [1.75, 2.85, 43.62], [4.29, 5.47, 41.74], [0.97, 7.32, 41.38], [5.04, 3.52, 40.23], [2.5, 6.37, 40.13], [3.52, 2.58, 38.97], [1.74, 4.43, 38.61], [4.29, 7.09, 36.69], [0.97, 5.23, 36.33], [5.05, 3.73, 35.17], [2.5, 6.18, 35.08], [3.52, 4.67, 33.93], [1.74, 2.82, 33.56], [4.27, 5.46, 31.63], [0.92, 7.34, 31.28], [5.05, 3.5, 30.08], [2.47, 6.39, 30.05], [3.56, 2.47, 28.83], [1.81, 4.42, 28.55]], "largest_force_eV_per_A": 0.18}, "notes_on_the_results": {"warnings": ["The joined cell has rearranged, moving an atom of F in GeF₂ by 2.3 Å, and another search could end elsewhere."]}, "run_times": ["structure search with the learned potential PET-MAD and D3 (180 atoms): 981 s on 16 vCPUs (AMD EPYC).", "r²SCAN+rVV10 potentials and edges of a bulk crystal in our DFT code, 2 runs (12 atoms): 6 to 7 s each on 16 vCPUs (AMD EPYC).", "HSE06 band edges of a bulk crystal in our DFT code, 2 runs (12 atoms): 11 to 13 s each on 16 vCPUs (AMD EPYC).", "r²SCAN+rVV10 relaxation of a slab in our DFT code, 4 runs (72 to 180 atoms): 80 to 2,578 s each on 16 vCPUs (AMD EPYC, Intel Xeon).", "r²SCAN+rVV10 single point of a slab in our DFT code, 3 runs (72 to 180 atoms): 54 to 180 s each on 16 vCPUs (AMD EPYC, Intel Xeon)."]}